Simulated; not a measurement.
{"property": "segregation of a dopant, solute or vacancy to a planar fault", "host": "W", "host_structure": "bcc", "fault": "coherent twin boundary on (1 1 2)", "guest": "As on a site of W", "series": ["Guests on sites of W at the coherent twin boundary on (1 1 2) in bcc W"], "definition": "A segregation energy is that of the cell with the guest at a site, less that with it at the reference, 9.1 Å from the fault's middle. A negative one means that the fault binds the guest. The crystal is mirrored across the boundary.", "method": "r²SCAN, with plane waves and PAW, in a fixed periodic cell of 168 sites, in which the faults lie 18 Å apart and the guest 9.0 Å from its images. The learned potential PET-MAD, which knows no charge, relaxed 15 starts, with the guest or its neighbours pushed off each site. r²SCAN relaxed every atom, from each ideal site, keeping each start's symmetry, with each grain's centre held sideways, and also the joint centre of the two twin planes. The plane waves faded out smoothly about a cutoff of 390 eV, with Gaussian smearing of 0.2 eV, and energies are taken to zero width. It was relaxed on 4×4×1 k-points, and its energy is on 7×7×2. The DFT code's search for lower electronic states ran on each final structure, on the coarser mesh, and included magnetic ones. PBEsol and RPBE repeated the main sites as single points on r²SCAN's structures, at 330 and 330 eV. The structures were scaled by 0.995 for PBEsol and 1.009 for RPBE, which brings the pure host to that functional's own volume. There is no spin–orbit coupling, and no vibration or temperature. Neighbours are listed out to 3.35 Å, or to 1.22 times the nearest one's distance if that is more.", "known_errors": "These segregation energies haven't been checked against measurements. Wider or longer cells, or denser k-meshes, moved the energies of ten substitutional solutes in nonmagnetic elemental metals by 0.005 eV (5%) on average, and at most by 0.02. Larger cells weren't tried in compounds. A search with three times the starts and no symmetry changed one of 13 cases drawn at random, none of them an interstitial, by over 0.01 eV. That was Ni in TiN, by 0.06, which can leave its site in several directions. A metal's expansion is an estimate, corrected by the finer mesh's stress and a guessed stiffness, and can differ by 0.05 Å from its relaxed structure's.", "segregation_energy_on_the_site_nearest_the_fault's_middle_eV": {"r2SCAN": -0.188, "PBEsol": -0.146, "RPBE": -0.148}, "agreement": "The methods agree on the sign. They span 0.042, or 26% of their mean size.", "lowest_site_near_the_fault": {"height_ang": -1.37, "segregation_energy_eV": {"r2SCAN": -0.624, "PBEsol": -0.516, "RPBE": -0.528}}, "sites": [{"height_ang": 0.0, "segregation_energy_eV": {"r2SCAN": -0.188, "PBEsol": -0.146, "RPBE": -0.148}, "r2SCAN": {"without_the_guest": {"neighbours_ang": "2 W at 2.744, 6 W at 2.787, 4 W at 3.190, 2 W at 3.215", "bader_charge_e": 0.02}, "neighbours_ang": "2 W at 2.744, 2 W at 2.752, 4 W at 2.791, 4 W at 3.197, 2 W at 3.250", "move_off_the_site_ang": 0.01, "bader_charge_e": -0.73, "segregation_on_the_coarser_mesh_eV": -0.184}}, {"height_ang": -1.37, "segregation_energy_eV": {"r2SCAN": -0.624, "PBEsol": -0.516, "RPBE": -0.528}, "r2SCAN": {"without_the_guest": {"neighbours_ang": "1 W at 2.721, 2 W at 2.729, 3 W at 2.743, 2 W at 2.788, 1 W at 3.154, 2 W at 3.161, 2 W at 3.190", "bader_charge_e": -0.02}, "neighbours_ang": "2 W at 2.694, 2 W at 2.716, 1 W at 2.739, 1 W at 2.794, 2 W at 2.833, 1 W at 3.119, 2 W at 3.142, 2 W at 3.227", "move_off_the_site_ang": 0.04, "bader_charge_e": -0.75, "segregation_on_the_coarser_mesh_eV": -0.621}}, {"height_ang": -2.63, "segregation_energy_eV": {"r2SCAN": 0.026}, "r2SCAN": {"without_the_guest": {"neighbours_ang": "2 W at 2.729, 3 W at 2.743, 2 W at 2.752, 1 W at 2.785, 4 W at 3.163, 1 W at 3.172, 1 W at 3.215", "bader_charge_e": 0.0}, "neighbours_ang": "2 W at 2.735, 1 W at 2.761, 2 W at 2.768, 3 W at 2.777, 5 W at 3.164, 1 W at 3.272", "move_off_the_site_ang": 0.01, "bader_charge_e": -0.72, "segregation_on_the_coarser_mesh_eV": 0.034}}, {"height_ang": -7.81, "segregation_energy_eV": {"r2SCAN": 0.007}, "r2SCAN": {"without_the_guest": {"neighbours_ang": "7 W at 2.745, 1 W at 2.749, 6 W at 3.170", "bader_charge_e": 0.0}, "neighbours_ang": "2 W at 2.760, 6 W at 2.764, 1 W at 3.166, 5 W at 3.173", "move_off_the_site_ang": 0.0, "bader_charge_e": -0.72, "segregation_on_the_coarser_mesh_eV": 0.025}}, {"height_ang": -9.11, "role": "the reference", "stands_at_eV": 0.0, "r2SCAN": {"without_the_guest": {"neighbours_ang": "8 W at 2.745, 6 W at 3.169", "bader_charge_e": 0.0}, "neighbours_ang": "4 W at 2.760, 4 W at 2.766, 6 W at 3.172", "move_off_the_site_ang": 0.0, "bader_charge_e": -0.72}}], "relaxation_volume_at_the_reference_from_the_cell's_pressure_r2SCAN_ang3": -1.3, "clean_fault_r2SCAN": {"energy_mJ_per_m2": 827, "expansion_along_the_normal_ang": 0.09, "volume_for_each_site_ang3": 16.0}, "perfect_crystal_r2SCAN": {"space_group": "Im-3m (229)", "unstrained_cell_to_which_the_indices_refer": {"a_ang": 3.169, "b_ang": 3.169, "c_ang": 3.169, "alpha": 90.0, "beta": 90.0, "gamma": 90.0}, "bulk_modulus_at_fixed_shape_and_sites_GPa": 319}, "structures_r2SCAN": {"about": "The atoms are those nearest the guest, in Å from it, with z along the fault's normal.", "cell_ang": [[0.0, -8.963, 0.0], [8.233, 4.482, 0.0], [0.0, 0.0, 36.425]], "at_a_height_of_0.0_ang": ["As 0.000 0.000 0.000", "W -0.870 0.000 -2.603", "W -0.870 0.000 2.603", "W 2.751 0.000 0.000", "W -2.754 0.000 0.000", "W 0.939 -2.242 -1.372", "W 0.939 -2.242 1.372", "W 0.939 2.242 -1.372", "W 0.939 2.242 1.372", "W -1.812 2.254 -1.362", "W -1.812 2.254 1.362", "W -1.812 -2.254 -1.362", "W -1.812 -2.254 1.362", "W 1.869 0.000 -2.659", "W 1.869 0.000 2.659", "W 0.001 4.482 0.000", "W -3.631 0.000 -2.627", "W -3.631 0.000 2.627", "W 3.681 -2.233 -1.367", "W 3.681 -2.233 1.367", "W 3.681 2.233 -1.367", "W 3.681 2.233 1.367", "W 0.038 -2.242 -3.931", "W 0.038 -2.242 3.931", "W 0.038 2.242 -3.931", "W 0.038 2.242 3.931"], "at_the_reference": ["As 0.000 0.000 0.000", "W -0.921 0.000 -2.601", "W 0.921 0.000 2.601", "W 2.761 0.000 0.001", "W -2.761 0.000 -0.001", "W -0.921 2.261 1.300", "W 0.921 2.261 -1.300", "W -0.921 -2.261 1.300", "W 0.921 -2.261 -1.300", "W -1.829 0.000 2.588", "W 1.829 0.000 -2.588", "W -1.836 2.241 -1.294", "W 1.836 2.241 1.294", "W -1.836 -2.241 -1.294", "W 1.836 -2.241 1.294", "W -3.650 -2.237 1.296", "W 3.650 2.237 -1.296", "W -3.650 2.237 1.296", "W 3.650 -2.237 -1.296", "W 0.003 2.241 3.879", "W -0.003 2.241 -3.879", "W 0.003 -2.241 3.879", "W -0.003 -2.241 -3.879", "W 0.000 -4.482 0.000", "W 3.666 0.000 2.584", "W -3.666 0.000 -2.584"]}, "run_times": ["r²SCAN relaxation of the perfect crystal, in the DFT code (1 atoms): 11 s on 8 vCPUs (AMD EPYC).", "a search of a boundary's structures on the learned potential PET-MAD (28 atoms): 39 s on 16 vCPUs (Intel Xeon).", "r²SCAN relaxation of a fault, with single points of it and of the perfect crystal, in the DFT code (28 atoms): 978 s on 16 vCPUs (AMD EPYC).", "a search of a guest's sites and forms on the learned potential PET-MAD (168 atoms): 48 s on 16 vCPUs (AMD EPYC).", "r²SCAN runs of the wide cell without a guest, in the DFT code, 2 runs (168 atoms): 253 to 742 s each on 16 vCPUs (AMD EPYC, AMD EPYC 9755).", "r²SCAN relaxation and single point of a guest at one site, in the DFT code, 5 runs (168 atoms): 1,769 to 2,877 s each on 32 vCPUs (AMD EPYC 9755, Intel Xeon).", "PBEsol search for the perfect crystal's volume, in the DFT code (1 atoms): 5 s on 8 vCPUs (AMD EPYC).", "PBEsol single points on r²SCAN's structures, in the DFT code, 3 runs (168 atoms): 1,292 to 2,489 s each on 16 vCPUs (AMD EPYC, Intel Xeon).", "RPBE search for the perfect crystal's volume, in the DFT code (1 atoms): 5 s on 8 vCPUs (AMD EPYC).", "RPBE single points on r²SCAN's structures, in the DFT code, 3 runs (168 atoms): 1,665 to 5,398 s each on 16 vCPUs (AMD EPYC, Intel Xeon)."]}